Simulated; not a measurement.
{"material": "I-42d AgAlTe₂(101) on Cmcm InBr(110)", "family": "junctions of semiconductors and insulators", "design": {"substrate": "InBr", "film": "AgAlTe2", "fit": 1}, "method": "One abrupt interface between two stoichiometric slabs in vacuum, at 0 K, with the film strained to the substrate. Indices are on the axes of each space group's standard setting. Each crystal was relaxed beforehand in r²SCAN+rVV10 in VASP. The learned potential PET-MAD ranked its faces and endings, and with D3 chose the arrangement, and but for magnetic metals and some other magnets set the film's thinning and inner displacements and each slab's far face, which DFT holds as they are. r²SCAN+rVV10 in our DFT code (PAW, 480 eV, dipole correction) relaxed up to 6 Å on each side of the interface, and the same atoms of each slab alone, for up to three pairs of endings. The values are those of the pair with the highest work of separation less the cost of its two cuts, which is the potential's less what the bare slabs gain in DFT. Band edges are those of the unstrained bulk crystals in HSE06, plus any spin–orbit shift from r²SCAN in VASP, lined up by the atoms' potentials in each slab's middle, and followed to the interface along any field there.", "check_against_measurements": {"summary": "The valence offsets were compared with published measurements on 103 pairs, whatever face was measured, and the conduction offsets on 40, many of them derived from measured gaps. They were 0.91 and 0.93 eV off (root mean square). Half of the valence offsets were within 0.38 eV, but 19 missed by over 1 eV, and the worst by 3.9 eV. Sorted afterwards, those with a face that is said to be made neutral by a partly filled plane, or with a warning of a field, did no better than predicting no change, and those with a gap of over 6 eV were about 1.2 eV off. The work and the dipole are unchecked. About a fifth of the library was added after this comparison: most of its magnets, ordered alloys and semimetals, every crystal of over 24 atoms, and those with Pr, Nd or a noble gas.", "properties": {"valence offset": {"bar": "missed, with a mean error in a change of 0.92 eV, against a bar of 0.35 and 1.76 for predicting no change", "least_change_taken_as_resolved": "0.95 eV"}, "conduction offset": {"bar": "missed, with a mean error in a change of 0.70 eV, against a bar of 0.35 and 1.42 for predicting no change", "least_change_taken_as_resolved": "0.95 eV"}}}, "known_limit": "Our DFT code often warns that a k-mesh, which is shifted off Γ, lacks the crystal's symmetry. For 107 bulk crystals with that warning, the HSE06 gaps were within 0.1 eV of VASP's. Its effect on the slabs is untested.", "warnings": ["Nothing tests how far the two crystals would react in time, or whether this interface could be grown. Other faces, endings or oxygen contents can give very different values."], "caution": "Some of these results are doubtful; see the notes after them.", "substrate": {"formula": "InBr", "space_group": "Cmcm", "lattice_lengths_A": [4.499, 12.216, 4.54], "face": "(110)", "cells_in_the_ending": 1, "outer_planes_before_relaxing": "Br, In at 1.0 Å, In at 1.9 Å, Br at 2.9 Å", "on_the_relaxed_bare_face": "each element's outermost atom lies at a depth of 0.0 Å for Br and 1.1 Å for In", "hse06_gap_eV": 1.31, "r2scan_rvv10_gap_without_spin_orbit_coupling_eV": 1.1, "spin_orbit_coupling_included": true, "bare_ionisation_energy_eV": 5.24, "bare_electron_affinity_eV": 3.93}, "film": {"formula": "AgAlTe2", "space_group": "I-42d", "lattice_lengths_A": [6.338, 6.338, 12.03], "face": "(101)", "cells_in_the_ending": 1, "outer_planes_before_relaxing": "Te, Al at 0.6 Å, Te at 1.3 Å, Al at 2.0 Å", "on_the_relaxed_bare_face": "each element's outermost atom lies at a depth of 0.0 Å for Te, 1.3 Å for Al and 3.2 Å for Ag", "note": "The lattice lengths are the unstrained crystal's, and the bare levels the strained film's.", "hse06_gap_eV": 1.96, "r2scan_rvv10_gap_without_spin_orbit_coupling_eV": 1.71, "spin_orbit_coupling_included": true, "bare_ionisation_energy_eV": 5.58, "bare_electron_affinity_eV": 3.62}, "fit": "2 cells of AgAlTe₂(101) on 3 of InBr(110), with [010] along [1-10], in 88.6 Å² and 136 atoms; the film is strained by +2.7% and +0.2% in the plane and −1.6% along its normal", "values": {"valence_offset_eV": -0.04, "conduction_offset_eV": 0.62, "work_of_separation_J_per_m2": 0.52, "shortest_distance_across_A": 2.38, "interface_dipole_eV": 0.3, "alignment": "between types I and II, as the two valence edges are nearly level"}, "standard_errors": {}, "definitions": {"valence_offset_eV": "The film's valence edge less the substrate's.", "conduction_offset_eV": "The film's conduction edge less the substrate's.", "work_of_separation_J_per_m2": "The energy to part the interface into two relaxed slabs, with the film still strained.", "shortest_distance_across_A": "The shortest distance between an atom of the substrate and one of the film.", "interface_dipole_eV": "How far joining raises the film's levels against the substrate's, from where a common vacuum level puts them."}, "search": ["the learned potential PET-MAD, with D3's dispersion, relaxed 64 placings of 4 pairs of endings, and has a work of separation of 0.51 J/m² for this one", "InBr ends, before relaxing and in one cell of its face, in Br, In at 1.0 Å, In at 1.9 Å, Br at 2.9 Å", "AgAlTe₂ ends, before relaxing and in one cell of its face, in Te, Al at 0.6 Å, Te at 1.3 Å, Al at 2.0 Å"], "other_endings": ["in the same DFT with InBr ending in In, Br at 1.0 Å, Br at 2.3 Å and AgAlTe₂ ending in Ag, Te at 0.7 Å, Ag at 1.4 Å, Te at 2.2 Å, which ranks 0.08 J/m² behind: valence offset −0.22 eV, conduction offset +0.43 eV, dipole +0.60 eV and work of separation 0.40 J/m², with a bare ionisation energy of 4.65 eV for InBr, a bare ionisation energy of 5.48 eV for AgAlTe₂ and Ag–In nearest across (its joined cell's furthest atom, of In, moved 2.14 Å; less sure, for a rearranged joined cell and a rearranged bare slab)", "in the same DFT with InBr ending in In, Br at 1.0 Å, Br at 2.3 Å, which ranks 0.10 J/m² behind: valence offset +0.21 eV, conduction offset +0.87 eV, dipole +1.14 eV and work of separation 0.39 J/m², with a bare ionisation energy of 4.65 eV for InBr and Al–Br nearest across (its joined cell's furthest atom, of Br, moved 2.80 Å; less sure, for a rearranged joined cell)"], "bonding": "shortest distance across 2.38 Å (Al–Br, the film's atom first); contacts within 1.17 times their covalent radii and 0.7 Å of both atoms' shortest: Al–Br 2.3 per nm² at 2.38–2.40 Å, Te–In 2.3 per nm² at 3.23 Å", "structure": {"cell_A": [[0.0, 6.509, 0.0], [-13.62, 0.0, 0.0], [0.0, 0.0, 60.48]], "symbols": "Br In In Br Br In In Br Br In In Br Br In In Br Br In In Br Br In In Br Br In In Br Br In In Br Br In In Br Br In In Br Br In In Br Br In In Br Br In In Br Br In In Br Br In In Br Br In In Br Br In In Br Br In In Br Ag Te Ag Te Al Te Al Te Ag Te Ag Te Al Te Al Te Ag Te Ag Te Al Te Al Te Ag Te Ag Te Al Te Al Te Ag Te Ag Te Al Te Al Te Ag Te Ag Te Al Te Al Te Ag Te Ag Te Al Te Al Te Ag Te Ag Te Al Te Al Te", "substrate_atoms": 72, "positions_from_the_learned_potential_A": [[-7.96, 2.6, 6.83], [-7.95, 6.48, 7.97], [-5.67, 3.89, 8.48], [-5.68, 1.11, 9.75], [-7.95, 4.27, 11.04], [-7.94, 1.48, 12.1], [-5.67, 5.61, 12.98], [-5.67, 2.81, 14.01], [-7.94, 5.83, 15.29], [-7.94, 3.03, 16.32], [-5.67, 0.66, 17.2], [-5.67, 4.37, 18.23], [-7.94, 0.88, 19.51], [-7.94, 4.59, 20.55], [-5.67, 2.21, 21.42], [-5.67, 5.92, 22.45], [-7.94, 2.43, 23.74], [-7.94, 6.14, 24.77], [-5.67, 3.77, 25.64], [-5.59, 0.93, 26.65], [-7.87, 4.24, 27.85], [-7.14, 1.83, 29.58], [-3.92, 5.32, 31.17], [-7.44, 5.18, 31.57], [-3.42, 2.6, 6.83], [-3.41, 6.48, 7.97], [-1.13, 3.89, 8.48], [-1.14, 1.11, 9.75], [-3.41, 4.27, 11.04], [-3.4, 1.48, 12.1], [-1.14, 5.61, 12.98], [-1.14, 2.81, 14.01], [-3.4, 5.83, 15.29], [-3.4, 3.03, 16.32], [-1.14, 0.66, 17.2], [-1.14, 4.37, 18.23], [-3.4, 0.88, 19.51], [-3.4, 4.59, 20.55], [-1.14, 2.21, 21.42], [-1.14, 5.92, 22.45], [-3.4, 2.43, 23.74], [-3.4, 6.14, 24.77], [-1.14, 3.77, 25.64], [-1.2, 0.91, 26.73], [-3.4, 4.03, 27.93], [-3.38, 1.27, 28.74], [-0.51, 5.6, 30.4], [-0.91, 2.22, 31.43], [-12.5, 2.6, 6.83], [-12.49, 6.48, 7.97], [-10.21, 3.89, 8.48], [-10.22, 1.11, 9.75], [-12.49, 4.27, 11.04], [-12.48, 1.48, 12.1], [-10.21, 5.61, 12.98], [-10.21, 2.81, 14.01], [-12.48, 5.83, 15.29], [-12.48, 3.03, 16.32], [-10.21, 0.66, 17.2], [-10.21, 4.37, 18.23], [-12.48, 0.88, 19.51], [-12.48, 4.59, 20.55], [-10.21, 2.21, 21.42], [-10.21, 5.92, 22.45], [-12.48, 2.43, 23.74], [-12.48, 6.14, 24.77], [-10.21, 3.77, 25.64], [-10.29, 0.97, 26.7], [-12.66, 3.94, 28.11], [-12.2, 1.17, 28.94], [-10.08, 5.17, 29.81], [-10.01, 2.31, 30.38], [-0.51, 0.17, 52.85], [-12.67, 2.19, 53.65], [-11.29, 0.37, 52.15], [-1.85, 4.68, 51.78], [-13.32, 3.13, 51.34], [-11.27, 4.64, 50.56], [-2.34, 6.46, 49.9], [-0.36, 1.57, 49.3], [-11.84, 6.49, 48.53], [-2.96, 4.98, 47.82], [-0.91, 3.21, 47.1], [-12.39, 4.84, 46.35], [-10.41, 3.2, 45.74], [-1.52, 1.41, 45.06], [-13.05, 6.47, 44.38], [-11.05, 1.57, 43.78], [-2.07, 3.24, 43.01], [-0.0, 4.98, 42.3], [-11.58, 3.21, 41.59], [-2.62, 1.58, 40.83], [-0.64, 6.46, 40.22], [-12.18, 1.41, 39.54], [-10.09, 6.47, 38.87], [-1.28, 4.82, 38.26], [-12.71, 3.26, 37.51], [-10.68, 5.0, 36.75], [-1.82, 6.5, 36.1], [-13.28, 1.58, 35.34], [-11.26, 0.01, 34.67], [-2.44, 4.71, 34.04], [-0.31, 3.28, 33.48], [-12.01, 4.89, 32.7], [-7.32, 3.43, 52.85], [-5.86, 5.45, 53.65], [-4.48, 3.62, 52.15], [-8.66, 1.42, 51.78], [-6.51, 6.39, 51.34], [-4.46, 1.39, 50.56], [-9.15, 3.2, 49.9], [-7.17, 4.83, 49.3], [-5.03, 3.24, 48.53], [-9.77, 1.72, 47.82], [-7.72, 6.47, 47.1], [-5.58, 1.58, 46.35], [-3.6, 6.46, 45.74], [-8.33, 4.67, 45.06], [-6.24, 3.21, 44.38], [-4.24, 4.82, 43.78], [-8.88, 6.49, 43.01], [-6.81, 1.72, 42.3], [-4.77, 6.47, 41.59], [-9.43, 4.84, 40.83], [-7.45, 3.2, 40.22], [-5.37, 4.67, 39.54], [-3.28, 3.21, 38.87], [-8.09, 1.57, 38.26], [-5.93, 6.49, 37.52], [-3.89, 1.72, 36.8], [-8.68, 3.17, 36.05], [-6.48, 4.8, 35.38], [-4.5, 3.19, 34.71], [-9.25, 1.48, 33.91], [-7.13, 0.03, 33.52], [-5.17, 1.61, 32.71]], "relaxed_positions_A": [[-7.96, 2.6, 6.83], [-7.95, 6.48, 7.97], [-5.67, 3.89, 8.48], [-5.68, 1.11, 9.75], [-7.95, 4.27, 11.04], [-7.94, 1.48, 12.1], [-5.67, 5.61, 12.98], [-5.67, 2.81, 14.01], [-7.94, 5.83, 15.29], [-7.94, 3.03, 16.32], [-5.67, 0.66, 17.2], [-5.67, 4.37, 18.23], [-7.94, 0.88, 19.51], [-7.94, 4.59, 20.55], [-5.67, 2.21, 21.42], [-5.67, 5.92, 22.45], [-7.94, 2.43, 23.74], [-7.94, 6.14, 24.77], [-5.67, 3.77, 25.64], [-5.6, 0.94, 26.65], [-7.86, 4.2, 27.83], [-7.13, 1.87, 29.58], [-3.86, 5.45, 31.16], [-7.36, 5.19, 31.51], [-3.42, 2.6, 6.83], [-3.41, 6.48, 7.97], [-1.13, 3.89, 8.48], [-1.14, 1.11, 9.75], [-3.41, 4.27, 11.04], [-3.4, 1.48, 12.1], [-1.14, 5.61, 12.98], [-1.14, 2.81, 14.01], [-3.4, 5.83, 15.29], [-3.4, 3.03, 16.32], [-1.14, 0.66, 17.2], [-1.14, 4.37, 18.23], [-3.4, 0.88, 19.51], [-3.4, 4.59, 20.55], [-1.14, 2.21, 21.42], [-1.14, 5.92, 22.45], [-3.4, 2.43, 23.74], [-3.4, 6.14, 24.77], [-1.14, 3.77, 25.64], [-1.22, 0.91, 26.74], [-3.42, 4.02, 27.96], [-3.41, 1.25, 28.76], [-0.57, 5.59, 30.38], [-0.94, 2.24, 31.41], [-12.5, 2.6, 6.83], [-12.49, 6.48, 7.97], [-10.21, 3.89, 8.48], [-10.22, 1.11, 9.75], [-12.49, 4.27, 11.04], [-12.48, 1.48, 12.1], [-10.21, 5.61, 12.98], [-10.21, 2.81, 14.01], [-12.48, 5.83, 15.29], [-12.48, 3.03, 16.32], [-10.21, 0.66, 17.2], [-10.21, 4.37, 18.23], [-12.48, 0.88, 19.51], [-12.48, 4.59, 20.55], [-10.21, 2.21, 21.42], [-10.21, 5.92, 22.45], [-12.48, 2.43, 23.74], [-12.48, 6.14, 24.77], [-10.21, 3.77, 25.64], [-10.29, 0.97, 26.7], [-12.68, 3.92, 28.13], [-12.2, 1.15, 28.94], [-10.05, 5.17, 29.77], [-9.99, 2.31, 30.34], [-0.51, 0.19, 52.83], [-12.67, 2.21, 53.63], [-11.29, 0.38, 52.13], [-1.85, 4.69, 51.76], [-13.32, 3.15, 51.32], [-11.27, 4.66, 50.54], [-2.34, 6.47, 49.87], [-0.36, 1.59, 49.28], [-11.84, 6.51, 48.51], [-2.96, 4.99, 47.79], [-0.91, 3.23, 47.08], [-12.39, 4.85, 46.33], [-10.41, 3.22, 45.72], [-1.52, 1.42, 45.03], [-13.05, 6.48, 44.36], [-11.05, 1.58, 43.76], [-2.07, 3.25, 42.99], [-0.0, 4.99, 42.28], [-11.57, 3.23, 41.56], [-2.62, 1.59, 40.81], [-0.64, 6.47, 40.2], [-12.18, 1.42, 39.52], [-10.09, 6.48, 38.85], [-1.28, 4.83, 38.24], [-12.72, 3.27, 37.49], [-10.68, 5.0, 36.73], [-1.82, 6.5, 36.07], [-13.28, 1.6, 35.32], [-11.26, 0.02, 34.64], [-2.45, 4.75, 33.98], [-0.31, 3.3, 33.45], [-12.01, 4.91, 32.66], [-7.32, 3.44, 52.83], [-5.86, 5.46, 53.63], [-4.48, 3.64, 52.13], [-8.66, 1.43, 51.76], [-6.51, 6.4, 51.32], [-4.46, 1.4, 50.54], [-9.15, 3.22, 49.87], [-7.17, 4.84, 49.28], [-5.03, 3.25, 48.51], [-9.77, 1.74, 47.79], [-7.72, 6.48, 47.08], [-5.58, 1.59, 46.33], [-3.6, 6.47, 45.72], [-8.33, 4.68, 45.03], [-6.24, 3.22, 44.36], [-4.24, 4.83, 43.76], [-8.88, 6.51, 42.99], [-6.81, 1.74, 42.28], [-4.77, 6.48, 41.56], [-9.43, 4.85, 40.81], [-7.45, 3.22, 40.2], [-5.37, 4.68, 39.52], [-3.28, 3.22, 38.85], [-8.09, 1.58, 38.24], [-5.93, 6.5, 37.49], [-3.88, 1.73, 36.77], [-8.69, 3.16, 36.01], [-6.49, 4.79, 35.36], [-4.49, 3.2, 34.68], [-9.23, 1.46, 33.88], [-7.1, 0.01, 33.48], [-5.12, 1.58, 32.7]], "largest_force_eV_per_A": 0.059}, "notes_on_the_results": {"warnings": ["The joined cell has rearranged, moving an atom of Br in InBr by 3.2 Å, and another search could end elsewhere."]}, "run_times": ["structure search with the learned potential PET-MAD and D3 (136 atoms): 421 s on 16 vCPUs (AMD EPYC).", "r²SCAN+rVV10 potentials and edges of a bulk crystal in our DFT code, 2 runs (4 to 8 atoms): 5 to 7 s each on 16 vCPUs (AMD EPYC).", "HSE06 band edges of a bulk crystal in our DFT code, 2 runs (4 to 8 atoms): 8 to 17 s each on 16 vCPUs (AMD EPYC).", "r²SCAN+rVV10 relaxation of a slab in our DFT code, 7 runs (64 to 136 atoms): 78 to 1,879 s each on 16 vCPUs (AMD EPYC, Intel Xeon).", "r²SCAN+rVV10 single point of a slab in our DFT code, 7 runs (64 to 136 atoms): 36 to 328 s each on 16 vCPUs (AMD EPYC, Intel Xeon)."]}